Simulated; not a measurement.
{"material": "P-3m1 GeSb₄Te₇(0001) on P-3m1 Hf₂N₂S(0001)", "family": "junctions of semiconductors and insulators", "design": {"substrate": "Hf2N2S", "film": "GeSb4Te7", "fit": 1}, "method": "Our DFT code. r²SCAN+rVV10 with PAW at 480 eV and a dipole correction, on two stoichiometric slabs that meet at one interface, in vacuum. A metal's slab is about 12 Å thick, and another's about 18 to 22 Å, or less in the densest crystals. The learned potential PET-MAD, with D3, thins the strained film, relaxes each slab's far face, and searches the placings of a few stored endings. It moves a magnetic metal, and some other magnets, only as a whole, and those thin as a usual metal does. For up to three pairs of endings, DFT then relaxes up to 6 Å on each side of the interface, with the rest of the film rigid, and the same atoms of each slab alone. The values are those of the pair with the highest work of separation less the cost of its two cuts, which is the potential's less what the bare slabs gain in DFT. Band edges are the unstrained bulk crystals' in HSE06, plus spin–orbit shifts from r²SCAN in VASP where an element is as heavy as Cu (in a magnet, only with Se, Br, Te or I). They are lined up by the atoms' potentials in each slab's middle, and followed to the interface along any field there. Where a metal's carriers enter r²SCAN's own bands, they are read just behind the relaxed atoms. The crystals were relaxed once beforehand in VASP's r²SCAN+rVV10, and PET-MAD ranked their faces.", "check_against_measurements": {"summary": "The valence offsets were compared with published measurements on 103 pairs, whatever face was measured, and the conduction offsets on 40, many of them derived from measured gaps. They were 0.91 and 0.93 eV off (root mean square). Half of the valence offsets were within 0.38 eV, but 19 missed by over 1 eV, and the worst by 3.9 eV. Sorted afterwards, those with a face that is said to be made neutral by a partly filled plane, or with a warning of a field, did no better than predicting no change, and those with a gap of over 6 eV were about 1.2 eV off. The work and the dipole are unchecked. About a fifth of the library was added after this comparison: most of its magnets, ordered alloys and semimetals, every crystal of over 24 atoms, and those with Pr, Nd or a noble gas.", "properties": {"valence offset": {"bar": "missed, with a mean error in a change of 0.92 eV, against a bar of 0.35 and 1.76 for predicting no change", "least_change_taken_as_resolved": "0.95 eV"}, "conduction offset": {"bar": "missed, with a mean error in a change of 0.70 eV, against a bar of 0.35 and 1.42 for predicting no change", "least_change_taken_as_resolved": "0.95 eV"}}}, "no_result": "The band edges of bulk GeSb₄Te₇ couldn't be calculated, so no DFT was run on the interface. The electrons did not reach self-consistency.", "run_times": ["structure search with the learned potential PET-MAD and D3 (116 atoms): 198 s on 16 vCPUs (AMD EPYC).", "r²SCAN+rVV10 potentials and edges of a bulk crystal in our DFT code, 2 runs (5 to 12 atoms): 5 to 17 s each on 16 vCPUs (AMD EPYC).", "HSE06 band edges of a bulk crystal in our DFT code, 2 runs (5 to 12 atoms): 7 to 36 s each on 16 vCPUs (AMD EPYC)."]}